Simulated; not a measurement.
{"subject": "Diffusion of Rh's own atoms along the coincidence interface of Rh(111) with TiN(001)", "series": ["Solutes and the host's own atoms diffusing along the coincidence interface of Rh(111) with TiN(001), in which the moving element changes", "Diffusion of the host's own atoms along interfaces of Rh (fcc), in which the liner or cap changes"], "method": "Plane-wave PAW r²SCAN, at a cutoff of 510 eV, with no spin–orbit coupling, zero-point energy, tunnelling or entropy. The periodic cell has 184 sites and one defect, 9.7 Å from its images. Its size is fixed, as are the atoms at its second interface, 13.3 Å away through the Rh and 8.7 Å on the other side. The perfect crystal's cell has 108 sites, and meshes that are about as dense. A learned potential proposed the defect's forms and the hops between them, some of several atoms at once, from 4.5 Å into the Rh, where heights are negative, to 1.0 Å beyond the interface. An optimiser of ours then relaxed on r²SCAN's forces the forms that might be lowest, and the forms and saddles of the lowest routes, aiming at 0.03 eV/Å, on 4 k-points and with a Gaussian smearing of 0.25 eV. Those runs had no spin. For some lesser hop it found only a path that stays under the route's top, and no saddle. Each relaxed hop was traced from end to end, in steps that move no atom by more than about 1 Å, so a short one may have no points but its ends and its top. No frequencies were calculated. Each energy is a single point on 25 k-points, with a search for lower electronic states, extrapolated from a smearing of 0.15 eV. There the program solves a few k-points and interpolates to the rest, and the search's trials take a coarser mesh. The other methods are such single points on r²SCAN's deciding structures, on 25 k-points, scaled to their own volume of Rh: PBEsol (480 eV, lengths × 0.9943) and RPBE (480 eV, lengths × 1.0142). Lengths, charges and moments are r²SCAN's. A route is a chain of hops that carries the defect on without end, at least partly along the named direction, and its migration barrier is its highest point over that defect's lowest form. An activation energy adds the cost of forming that defect, with the host's atoms taken from or given to the perfect crystal.", "known_errors": "In random cases without a gap, a second search, twice as hard and on another potential, changed the easiest direction's value by 0.03 eV on average (2% of the mean value), and by over 0.1 eV in 4 of 32, and the other direction's by 0.02 eV on average (1% of the mean value), and by over 0.1 eV in 3 of 32. In tests, mostly of metals' grain boundaries, a new search in a cell of about twice the area changed the easiest direction's value by 0.15 eV on average (8% of the mean value), and by over 0.1 eV in 7 of 12, and the other direction's by 0.13 eV on average (6% of the mean value), and by over 0.1 eV in 3 of 11. One ordered boundary or interface at 0 K isn't a real one, which is more disordered and has many routes.", "lab_check": "This sort missed its lab check, of activation energies along wires' interfaces. Differences between liners or caps were off by 0.39 eV, or 128% of their measured size. Real liners and caps are often amorphous, and ours are crystals.", "clean_interface": {"method": "r²SCAN", "surface_cells_of_wire_and_partner": [16, 11], "angle_between_their_shortest_lattice_vectors_deg": 4.3, "wire_strain_percent": 0, "partner_principal_strains_percent": [2.4, -0.8], "wire_thickness_A": 13.3, "partner_thickness_A": 8.7, "wire_atoms_in_a_full_layer": 16, "wire_atoms_added_at_the_interface": 0, "wires_outer_layers": [{"atoms": 16, "spacing_from_the_partners_first_layer_A": 2.33}], "pairs_across_the_interface": {"Rh-N": {"shortest_A": 2.12, "within_2.56_A": {"pairs_per_nm2": 5.0, "mean_A": 2.19}}, "Rh-Ti": {"shortest_A": 2.45, "within_3.62_A": {"pairs_per_nm2": 45.0, "mean_A": 2.95}}}, "work_of_separation_J_m2": 2.17, "work_of_parting_one_layer_within_the_wire_J_m2": 3.82, "found_by": "learned potentials' searches over translations and the number of the wire's atoms, with the lowest forms relaxed in r²SCAN. The orientation and termination were chosen, and the interface was kept sharp."}, "in_the_perfect_crystal": [{"defect": "the Rh vacancy", "searched": {"PET-MAD": {"starts": 5, "forms": 1, "paths": 1}, "r²SCAN": {"forms": 1, "paths": 1}}, "forms": [{"form": "A", "emptiest_Rh_site_before_it_was_emptied": {"neighbours_A": {"Rh": [2.69, 2.69, 2.69, 2.69, 2.69, 2.69, 2.69, 2.69, 2.69, 2.69, 2.69, 2.69]}, "next_atom_beyond_those_A": 3.8, "Voronoi_volume_A3": 13.7}, "nearest_atom_to_that_site_now_A": 2.64, "over_the_lowest_form_eV": {"r²SCAN": 0.0}}], "formation_energy_eV": {"r²SCAN": 1.81, "PBEsol": 2.05, "RPBE": 1.7}, "main_hops": [{"hop": 1, "between_forms": ["A", "A"], "atoms_that_move_A": [["Rh", 2.6]], "Rh_at_the_top": {"neighbours_A": {"Rh": [2.46, 2.46, 2.46, 2.46, 2.9, 2.9, 2.9, 2.9]}, "next_atom_beyond_those_A": 3.53, "Voronoi_volume_A3": 17.2, "Bader_charge_e": 0.08}, "top_over_its_two_ends_eV": {"r²SCAN": [1.89, 1.89]}, "top_over_the_lowest_form_eV": {"r²SCAN": 1.89}}], "lowest_route_in_any_direction": {"hops_in_a_repeat": 1, "repeat_A": 2.69, "highest_hop": 1, "migration_barrier_eV": {"r²SCAN": 1.89, "PBEsol": 2.03, "RPBE": 1.74}}}, {"defect": "the Rh interstitial", "searched": {"PET-MAD": {"starts": 40, "forms": 3, "paths": 820}, "r²SCAN": {"forms": 3, "paths": 1, "further_tops_looked_at": 4}}, "forms": [{"form": "A", "Rh_atom_farthest_off_a_site": {"neighbours_A": {"Rh": [2.32, 2.32, 2.32, 2.32, 2.32, 2.32]}, "next_atom_beyond_those_A": 3.26, "Voronoi_volume_A3": 12.1, "from_the_nearest_Rh_site_A": 1.9, "Bader_charge_e": -0.0}, "host_atoms_well_off_their_sites": 1, "over_the_lowest_form_eV": {"r²SCAN": 0.0}}, {"form": "B", "Rh_atom_farthest_off_a_site": {"neighbours_A": {"Rh": [2.17, 2.36, 2.36, 2.37, 2.37, 2.73, 2.86, 2.87, 2.88, 2.88]}, "next_atom_beyond_those_A": 3.76, "Voronoi_volume_A3": 12.3, "from_the_nearest_Rh_site_A": 1.09, "Bader_charge_e": -0.01}, "host_atoms_well_off_their_sites": 2, "over_the_lowest_form_eV": {"r²SCAN": 0.24}}], "formation_energy_eV": {"r²SCAN": 6.5, "PBEsol": 7.09, "RPBE": 5.99}, "main_hops": [{"hop": 1, "between_forms": ["B", "A"], "atoms_that_move_A": [["Rh", 0.81]], "Rh_at_the_top": {"neighbours_A": {"Rh": [2.18, 2.33, 2.34, 2.34, 2.35, 2.58]}, "next_atom_beyond_those_A": 2.95, "Voronoi_volume_A3": 12.1, "Bader_charge_e": -0.0}, "top_over_its_two_ends_eV": {"r²SCAN": [0.02, 0.26]}, "top_over_the_lowest_form_eV": {"r²SCAN": 0.26}}], "lowest_route_in_any_direction": {"hops_in_a_repeat": 2, "repeat_A": 3.8, "highest_hop": 1, "migration_barrier_eV": {"r²SCAN": 0.26, "PBEsol": 0.18, "RPBE": 0.19}}}], "at_the_interface": [{"defect": "the Rh vacancy", "searched": {"PET-MAD": {"starts": 64, "forms": 35, "paths": 139}, "r²SCAN": {"forms": 13, "paths": 9, "further_tops_looked_at": 1}}, "forms": [{"form": "A", "emptiest_Rh_site_before_it_was_emptied": {"height_A": -1.22, "neighbours_A": {"Ti": [2.53, 3.1], "Rh": [2.61, 2.64, 2.66, 2.66, 2.66, 2.68, 2.73, 2.74, 2.82], "N": [2.82, 3.18]}, "next_atom_beyond_those_A": 3.54, "Voronoi_volume_A3": 14.0}, "nearest_atom_to_that_site_now_A": 2.54, "over_the_lowest_form_eV": {"r²SCAN": 0.0}}, {"form": "B", "emptiest_Rh_site_before_it_was_emptied": {"height_A": -1.3, "neighbours_A": {"Ti": [2.45], "Rh": [2.65, 2.65, 2.65, 2.66, 2.67, 2.67, 2.69, 2.7, 2.73]}, "next_atom_beyond_those_A": 3.04, "Voronoi_volume_A3": 14.0}, "nearest_atom_to_that_site_now_A": 2.35, "over_the_lowest_form_eV": {"r²SCAN": 0.07}}, {"form": "C", "emptiest_Rh_site_before_it_was_emptied": {"height_A": -1.21, "neighbours_A": {"Ti": [2.59, 2.95], "Rh": [2.62, 2.64, 2.65, 2.66, 2.68, 2.68, 2.69, 2.73, 2.82], "N": [2.81, 3.1]}, "next_atom_beyond_those_A": 3.71, "Voronoi_volume_A3": 13.9}, "nearest_atom_to_that_site_now_A": 2.54, "over_the_lowest_form_eV": {"r²SCAN": 0.12}}, {"form": "D", "emptiest_Rh_site_before_it_was_emptied": {"height_A": -1.32, "neighbours_A": {"Ti": [2.48, 3.29], "Rh": [2.62, 2.63, 2.66, 2.66, 2.67, 2.68, 2.68, 2.68, 2.69], "N": [2.99, 3.14]}, "next_atom_beyond_those_A": 3.67, "Voronoi_volume_A3": 13.8}, "nearest_atom_to_that_site_now_A": 2.25, "over_the_lowest_form_eV": {"r²SCAN": 0.15}}, {"form": "E", "emptiest_Rh_site_before_it_was_emptied": {"height_A": -1.32, "neighbours_A": {"Ti": [2.48, 3.29], "Rh": [2.62, 2.63, 2.66, 2.66, 2.67, 2.68, 2.68, 2.68, 2.69], "N": [2.99, 3.14]}, "next_atom_beyond_those_A": 3.67, "Voronoi_volume_A3": 13.8}, "nearest_atom_to_that_site_now_A": 2.42, "over_the_lowest_form_eV": {"r²SCAN": 0.15}}, {"form": "F", "emptiest_Rh_site_before_it_was_emptied": {"height_A": -1.24, "neighbours_A": {"Ti": [2.48, 3.14], "Rh": [2.63, 2.63, 2.64, 2.68, 2.68, 2.69, 2.69, 2.73, 2.76], "N": [2.91]}, "next_atom_beyond_those_A": 3.26, "Voronoi_volume_A3": 14.0}, "nearest_atom_to_that_site_now_A": 2.53, "over_the_lowest_form_eV": {"r²SCAN": 0.17}}, {"form": "G", "emptiest_Rh_site_before_it_was_emptied": {"height_A": -0.99, "neighbours_A": {"N": [2.29], "Ti": [2.56, 2.95], "Rh": [2.62, 2.66, 2.72, 2.73, 2.73, 2.77, 2.78, 2.88, 2.88]}, "next_atom_beyond_those_A": 3.22, "Voronoi_volume_A3": 13.9}, "nearest_atom_to_that_site_now_A": 2.35, "over_the_lowest_form_eV": {"r²SCAN": 0.2}}, {"form": "H", "emptiest_Rh_site_before_it_was_emptied": {"height_A": -1.31, "neighbours_A": {"Ti": [2.56, 2.96], "Rh": [2.61, 2.63, 2.64, 2.67, 2.67, 2.67, 2.68, 2.68, 2.7], "N": [3.01, 3.05]}, "next_atom_beyond_those_A": 3.73, "Voronoi_volume_A3": 13.7}, "nearest_atom_to_that_site_now_A": 2.15, "over_the_lowest_form_eV": {"r²SCAN": 0.2}}, {"form": "I", "emptiest_Rh_site_before_it_was_emptied": {"height_A": -1.25, "neighbours_A": {"Ti": [2.51, 3.01], "Rh": [2.61, 2.63, 2.63, 2.67, 2.67, 2.68, 2.68, 2.75, 2.77], "N": [3.02, 3.05]}, "next_atom_beyond_those_A": 3.76, "Voronoi_volume_A3": 13.9}, "nearest_atom_to_that_site_now_A": 2.52, "over_the_lowest_form_eV": {"r²SCAN": 0.21}}, {"form": "J", "emptiest_Rh_site_before_it_was_emptied": {"height_A": -1.27, "neighbours_A": {"Ti": [2.6, 2.96], "Rh": [2.62, 2.63, 2.65, 2.67, 2.68, 2.68, 2.69, 2.71, 2.72], "N": [2.83, 3.16]}, "next_atom_beyond_those_A": 3.7, "Voronoi_volume_A3": 13.8}, "nearest_atom_to_that_site_now_A": 2.28, "over_the_lowest_form_eV": {"r²SCAN": 0.26}}, {"form": "K", "emptiest_Rh_site_before_it_was_emptied": {"height_A": -1.29, "neighbours_A": {"Rh": [2.61, 2.63, 2.63, 2.65, 2.67, 2.69, 2.69, 2.7, 2.71], "Ti": [2.73, 2.73], "N": [2.93, 3.08]}, "next_atom_beyond_those_A": 3.77, "Voronoi_volume_A3": 13.7}, "nearest_atom_to_that_site_now_A": 2.55, "over_the_lowest_form_eV": {"r²SCAN": 0.44}}], "formation_energy_eV": {"r²SCAN": 1.1, "PBEsol": 1.17, "RPBE": 0.99}, "main_hops": [{"hop": 1, "between_forms": ["F", "I"], "atoms_that_move_A": [["Rh", 2.66]], "Rh_at_the_top": {"height_A": -0.84, "neighbours_A": {"N": [2.11], "Rh": [2.47, 2.58, 2.64, 2.93], "Ti": [2.49, 2.88, 2.96]}, "next_atom_beyond_those_A": 3.27, "Voronoi_volume_A3": 16.3, "Bader_charge_e": -0.1}, "top_over_its_two_ends_eV": {"r²SCAN": [0.61, 0.57]}, "top_over_the_lowest_form_eV": {"r²SCAN": 0.78}}, {"hop": 2, "between_forms": ["K", "F"], "atoms_that_move_A": [["Rh", 2.58]], "Rh_at_the_top": {"height_A": -0.8, "neighbours_A": {"N": [2.06]}, "next_atom_beyond_those_A": 2.5, "Voronoi_volume_A3": 16.5, "Bader_charge_e": -0.13}, "top_over_its_two_ends_eV": {"r²SCAN": [0.51, 0.77]}, "top_over_the_lowest_form_eV": {"r²SCAN": 0.95}}, {"hop": 3, "between_forms": ["A", "G"], "atoms_that_move_A": [["Rh", 2.49]], "Rh_at_the_top": {"height_A": -0.9, "neighbours_A": {"N": [2.21], "Ti": [2.42], "Rh": [2.45, 2.59, 2.62]}, "next_atom_beyond_those_A": 2.93, "Voronoi_volume_A3": 16.8, "Bader_charge_e": -0.1}, "top_over_its_two_ends_eV": {"r²SCAN": [0.98, 0.79]}, "top_over_the_lowest_form_eV": {"r²SCAN": 0.98}}, {"hop": 4, "between_forms": ["J", "C"], "atoms_that_move_A": [["Rh", 2.26]], "Rh_at_the_top": {"height_A": -0.8, "neighbours_A": {"N": [2.09], "Rh": [2.49, 2.55, 2.67], "Ti": [2.55, 2.61]}, "next_atom_beyond_those_A": 3.1, "Voronoi_volume_A3": 16.5, "Bader_charge_e": -0.1}, "top_over_its_two_ends_eV": {"r²SCAN": [0.72, 0.86]}, "top_over_the_lowest_form_eV": {"r²SCAN": 0.98}}], "lowest_route_along_[-101]": {"hops_in_a_repeat": 9, "repeat_A": {"[-101]": 2.69, "[1-21]": 9.31}, "highest_hop": 4, "migration_barrier_eV": {"r²SCAN": 0.98, "PBEsol": 1.07, "RPBE": 0.91}}, "lowest_route_along_[1-21]": {"hops_in_a_repeat": 9, "repeat_A": {"[-101]": 2.69, "[1-21]": 9.31}, "highest_hop": 4, "migration_barrier_eV": {"r²SCAN": 0.98, "PBEsol": 1.07, "RPBE": 0.91}}}, {"defect": "the Rh interstitial", "searched": {"PET-MAD": {"starts": 284, "forms": 45, "paths": 910}, "r²SCAN": {"forms": 14, "paths": 4, "further_tops_looked_at": 5}}, "forms": [{"form": "A", "Rh_atom_farthest_off_a_site": {"height_A": -1.69, "neighbours_A": {"Rh": [2.32, 2.34, 2.36, 2.41, 2.55, 2.56, 2.75]}, "next_atom_beyond_those_A": 3.02, "Voronoi_volume_A3": 13.2, "from_the_nearest_Rh_site_A": 1.59, "Bader_charge_e": -0.1}, "host_atoms_well_off_their_sites": 1, "over_the_lowest_form_eV": {"r²SCAN": 0.0}}, {"form": "B", "Rh_atom_farthest_off_a_site": {"height_A": -0.37, "neighbours_A": {"N": [1.93], "Rh": [2.28, 2.34, 2.54], "Ti": [2.45, 2.53]}, "next_atom_beyond_those_A": 2.69, "Voronoi_volume_A3": 12.3, "from_the_nearest_Rh_site_A": 1.21, "Bader_charge_e": -0.13}, "host_atoms_well_off_their_sites": 2, "over_the_lowest_form_eV": {"r²SCAN": 0.06}}, {"form": "C", "Rh_atom_farthest_off_a_site": {"height_A": -1.69, "neighbours_A": {"Rh": [2.28, 2.33, 2.37, 2.41, 2.52, 2.63, 2.73]}, "next_atom_beyond_those_A": 3.05, "Voronoi_volume_A3": 13.1, "from_the_nearest_Rh_site_A": 1.32, "Bader_charge_e": -0.09}, "host_atoms_well_off_their_sites": 2, "over_the_lowest_form_eV": {"r²SCAN": 0.1}}, {"form": "D", "Rh_atom_farthest_off_a_site": {"height_A": -0.32, "neighbours_A": {"N": [1.88]}, "next_atom_beyond_those_A": 2.26, "Voronoi_volume_A3": 12.1, "from_the_nearest_Rh_site_A": 1.39, "Bader_charge_e": -0.23}, "host_atoms_well_off_their_sites": 2, "over_the_lowest_form_eV": {"r²SCAN": 0.19}}, {"form": "E", "Rh_atom_farthest_off_a_site": {"height_A": -0.24, "neighbours_A": {"N": [1.84]}, "next_atom_beyond_those_A": 2.25, "Voronoi_volume_A3": 12.0, "from_the_nearest_Rh_site_A": 1.51, "Bader_charge_e": -0.25}, "host_atoms_well_off_their_sites": 1, "over_the_lowest_form_eV": {"r²SCAN": 0.21}}, {"form": "F", "Rh_atom_farthest_off_a_site": {"height_A": -0.21, "neighbours_A": {"N": [1.83]}, "next_atom_beyond_those_A": 2.26, "Voronoi_volume_A3": 11.9, "from_the_nearest_Rh_site_A": 1.64, "Bader_charge_e": -0.24}, "host_atoms_well_off_their_sites": 1, "over_the_lowest_form_eV": {"r²SCAN": 0.22}}, {"form": "G", "Rh_atom_farthest_off_a_site": {"height_A": -0.47, "neighbours_A": {"N": [1.93], "Rh": [2.29, 2.41, 2.44], "Ti": [2.59]}, "next_atom_beyond_those_A": 2.69, "Voronoi_volume_A3": 12.4, "from_the_nearest_Rh_site_A": 1.2, "Bader_charge_e": -0.14}, "host_atoms_well_off_their_sites": 3, "over_the_lowest_form_eV": {"r²SCAN": 0.23}}, {"form": "H", "Rh_atom_farthest_off_a_site": {"height_A": -0.24, "neighbours_A": {"N": [1.91], "Rh": [2.27, 2.34, 2.59, 2.59], "Ti": [2.4, 2.47]}, "next_atom_beyond_those_A": 2.92, "Voronoi_volume_A3": 11.9, "from_the_nearest_Rh_site_A": 1.46, "Bader_charge_e": -0.2}, "host_atoms_well_off_their_sites": 2, "over_the_lowest_form_eV": {"r²SCAN": 0.26}}, {"form": "I", "Rh_atom_farthest_off_a_site": {"height_A": 0.06, "neighbours_A": {"N": [2.08, 2.11], "Ti": [2.27, 2.27], "Rh": [2.34, 2.35]}, "next_atom_beyond_those_A": 2.65, "Voronoi_volume_A3": 10.9, "from_the_nearest_Rh_site_A": 1.8, "Bader_charge_e": -0.04}, "host_atoms_well_off_their_sites": 1, "over_the_lowest_form_eV": {"r²SCAN": 0.36}}, {"form": "J", "Rh_atom_farthest_off_a_site": {"height_A": -0.33, "neighbours_A": {"N": [1.92], "Rh": [2.3, 2.3, 2.52], "Ti": [2.4, 2.53]}, "next_atom_beyond_those_A": 2.67, "Voronoi_volume_A3": 12.1, "from_the_nearest_Rh_site_A": 1.54, "Bader_charge_e": -0.11}, "host_atoms_well_off_their_sites": 2, "over_the_lowest_form_eV": {"r²SCAN": 0.39}}], "formation_energy_eV": {"r²SCAN": 3.91, "PBEsol": 3.99, "RPBE": 3.3}, "main_hops": [{"hop": 1, "between_forms": ["J", "F"], "atoms_that_move_A": [["Rh", 1.69], ["Rh", 1.67], ["Rh", 1.05]], "Rh_at_the_top": {"height_A": -1.77, "neighbours_A": {"Rh": [2.26, 2.39, 2.4, 2.41, 2.47, 2.7, 2.76, 2.77]}, "next_atom_beyond_those_A": 2.91, "Voronoi_volume_A3": 12.9, "Bader_charge_e": -0.12}, "top_over_its_two_ends_eV": {"r²SCAN": [0.04, 0.2]}, "top_over_the_lowest_form_eV": {"r²SCAN": 0.43}}, {"hop": 2, "between_forms": ["I", "F"], "atoms_that_move_A": [["Rh", 1.25]], "Rh_at_the_top": {"height_A": -0.03, "neighbours_A": {"N": [1.94, 2.53], "Ti": [2.31, 2.35], "Rh": [2.33, 2.37, 2.45]}, "next_atom_beyond_those_A": 3.09, "Voronoi_volume_A3": 11.5, "Bader_charge_e": -0.15}, "top_over_its_two_ends_eV": {"r²SCAN": [0.19, 0.33]}, "top_over_the_lowest_form_eV": {"r²SCAN": 0.55}}, {"hop": 3, "between_forms": ["I", "D"], "atoms_that_move_A": [["Rh", 1.9], ["Rh", 1.67], ["Rh", 1.36]], "Rh_at_the_top": {"height_A": -1.65, "neighbours_A": {"Rh": [2.3, 2.39, 2.4, 2.41, 2.51, 2.66, 2.73]}, "next_atom_beyond_those_A": 2.96, "Voronoi_volume_A3": 13.4, "Bader_charge_e": -0.08}, "top_over_its_two_ends_eV": {"r²SCAN": [0.34, 0.51]}, "top_over_the_lowest_form_eV": {"r²SCAN": 0.7}}, {"hop": 4, "between_forms": ["H", "D"], "atoms_that_move_A": [["Rh", 2.02], ["Rh", 1.85]], "Rh_at_the_top": {"height_A": -0.96, "neighbours_A": {"Rh": [2.36, 2.4, 2.44, 2.66, 2.68, 2.86], "N": [2.37], "Ti": [2.69, 2.81]}, "next_atom_beyond_those_A": 3.05, "Voronoi_volume_A3": 13.4, "Bader_charge_e": -0.08}, "top_over_its_two_ends_eV": {"r²SCAN": [0.55, 0.61]}, "top_over_the_lowest_form_eV": {"r²SCAN": 0.81}}], "lowest_route_along_[-101]": {"hops_in_a_repeat": 5, "repeat_A": {"[-101]": 2.69, "[1-21]": 9.31}, "highest_hop": 4, "migration_barrier_eV": {"r²SCAN": 0.81, "PBEsol": 0.72, "RPBE": 0.78}}, "lowest_route_along_[1-21]": {"hops_in_a_repeat": 5, "repeat_A": {"[-101]": 2.69, "[1-21]": 9.31}, "highest_hop": 4, "migration_barrier_eV": {"r²SCAN": 0.81, "PBEsol": 0.72, "RPBE": 0.78}}}], "result": {"in the perfect crystal": {"carried_in_r²SCAN_by": "the Rh vacancy", "activation_energy_eV": {"r²SCAN": 3.7, "PBEsol": 4.07, "RPBE": 3.44}}, "along [-101]": {"carried_in_r²SCAN_by": "the Rh vacancy", "activation_energy_eV": {"r²SCAN": 2.09, "PBEsol": 2.25, "RPBE": 1.9}}, "along [1-21]": {"carried_in_r²SCAN_by": "the Rh vacancy", "activation_energy_eV": {"r²SCAN": 2.09, "PBEsol": 2.25, "RPBE": 1.9}}, "easiest_direction_less_the_perfect_crystal_eV": {"r²SCAN": -1.62, "PBEsol": -1.83, "RPBE": -1.54}, "agreement": "The methods agree on the sign. In r²SCAN, PBEsol and RPBE the activation energy is lower along the interface. They span 0.29 eV, or 16% of the largest.", "log10_rates": {"about": "The common logarithm of (kT/h) exp(−E/kT), per second, with that activation energy as E. The prefactor is assumed, and entropies and correlation are left out, so it may be off by a few powers of ten.", "at_100_C": {"easiest direction": {"r²SCAN": -15.3, "PBEsol": -17.5, "RPBE": -12.8, "spread": 4.7}, "perfect crystal": {"r²SCAN": -37.1, "PBEsol": -42.1, "RPBE": -33.6, "spread": 8.5}}, "at_400_C": {"easiest direction": {"r²SCAN": -2.5, "PBEsol": -3.7, "RPBE": -1.1, "spread": 2.6}, "perfect crystal": {"r²SCAN": -14.6, "PBEsol": -17.3, "RPBE": -12.6, "spread": 4.7}}}}, "structures": {"of": "the Rh vacancy, at the interface, relaxed in r²SCAN", "cell_A": [[-2.6874, 9.3093, 0.0], [-10.7495, 0.0, 0.0], [0.4083, 1.3822, 21.9983]], "interface_at_z_A": 11.0, "symbols": "Ti N Ti N Ti N Ti N Ti N Ti N Ti N Ti N Ti N Ti N Ti N Rh Rh Rh Rh Rh Rh Rh Rh Rh Rh Rh Rh Rh Rh Rh Rh Ti N Ti N Ti N Ti N Ti N Ti N Ti N Ti N Ti N Ti N Ti N Ti N Ti N Ti N Ti N Ti N Ti N Ti N Ti N Ti N Ti N Ti N Ti N Ti N Ti N Ti N Ti N Ti N Ti N Ti N Ti N Ti N Ti N Rh Rh Rh Rh Rh Rh Rh Rh Rh Rh Rh Rh Rh Rh Rh Rh Rh Rh Rh Rh Rh Rh Rh Rh Rh Rh Rh Rh Rh Rh Rh Rh Rh Rh Rh Rh Rh Rh Rh Rh Rh Rh Rh Rh Rh Rh Rh Rh Rh Rh Rh Rh Rh Rh Rh Rh Rh Rh Rh Rh Rh Rh Rh Rh Rh Rh Rh Rh Rh Rh Rh Rh Rh Rh Rh Rh Rh Rh Rh", "lowest_form_A": [[7.89, -3.77, 18.52], [9.98, -4.24, 18.52], [10.33, -2.04, 18.58], [1.68, -2.5, 18.47], [9.61, -6.38, 18.53], [11.68, -6.76, 18.55], [12.03, -4.56, 18.64], [3.41, -5.01, 18.53], [3.79, -2.94, 18.59], [5.83, -3.29, 18.49], [8.59, 0.44, 18.55], [10.68, 0.02, 18.56], [3.0, -7.14, 18.62], [5.12, -7.55, 18.54], [5.5, -5.48, 18.55], [7.53, -5.84, 18.49], [2.09, -0.39, 18.62], [4.13, -0.77, 18.51], [7.22, -7.97, 18.54], [6.56, 0.89, 18.38], [6.18, -1.16, 18.54], [8.28, -1.7, 18.51], [5.76, -7.29, 20.66], [4.38, -4.93, 20.77], [3.11, -2.59, 20.96], [1.81, -0.27, 21.0], [8.55, -7.26, 20.82], [7.18, -5.03, 20.66], [5.83, -2.7, 20.61], [4.49, -0.32, 20.63], [11.23, -7.2, 20.64], [9.87, -4.83, 20.61], [8.54, -2.48, 20.64], [7.21, -0.22, 20.82], [3.15, -7.24, 21.02], [12.56, -4.92, 21.0], [11.26, -2.58, 20.88], [9.95, -0.22, 20.7], [1.65, -2.46, 12.1], [3.78, -2.94, 12.19], [4.12, -0.78, 12.14], [6.21, -1.25, 12.11], [3.38, -5.04, 12.1], [5.48, -5.44, 12.19], [5.88, -3.33, 12.15], [7.91, -3.75, 12.21], [8.36, -1.69, 12.02], [10.38, -2.06, 12.3], [5.08, -7.55, 12.11], [7.18, -7.98, 12.18], [7.57, -5.89, 12.09], [9.64, -6.3, 12.29], [10.02, -4.21, 12.0], [12.07, -4.6, 12.33], [9.32, -8.47, 12.06], [8.67, 0.48, 12.28], [11.72, -6.67, 12.03], [3.03, -7.12, 12.32], [10.72, 0.15, 12.09], [2.07, -0.39, 12.18], [3.76, -2.92, 14.28], [5.84, -3.34, 14.23], [6.22, -1.23, 14.27], [8.29, -1.65, 14.26], [5.47, -5.45, 14.29], [7.56, -5.88, 14.26], [7.94, -3.77, 14.28], [10.0, -4.19, 14.29], [10.36, -2.06, 14.29], [1.69, -2.49, 14.28], [7.18, -7.98, 14.28], [6.58, 0.89, 14.24], [9.64, -6.31, 14.28], [11.71, -6.72, 14.31], [12.06, -4.59, 14.31], [3.4, -5.02, 14.29], [8.67, 0.47, 14.29], [10.73, 0.05, 14.29], [3.03, -7.13, 14.34], [5.11, -7.57, 14.27], [2.05, -0.38, 14.31], [4.13, -0.8, 14.25], [5.83, -3.3, 16.37], [7.91, -3.76, 16.42], [8.28, -1.67, 16.4], [10.36, -2.08, 16.46], [7.54, -5.86, 16.38], [9.62, -6.3, 16.43], [10.0, -4.2, 16.44], [12.07, -4.62, 16.48], [1.68, -2.49, 16.43], [3.76, -2.91, 16.43], [6.57, 0.88, 16.35], [8.65, 0.46, 16.44], [11.7, -6.72, 16.44], [3.03, -7.15, 16.48], [3.39, -5.03, 16.44], [5.47, -5.45, 16.42], [10.72, 0.05, 16.43], [2.05, -0.37, 16.45], [5.1, -7.57, 16.41], [7.18, -7.98, 16.41], [4.12, -0.78, 16.37], [6.2, -1.22, 16.4], [4.02, -0.13, 0.96], [5.37, -7.1, 0.96], [4.06, -4.76, 1.05], [2.72, -2.42, 1.13], [6.73, -0.1, 1.0], [8.08, -7.09, 0.97], [6.73, -4.78, 0.9], [5.38, -2.46, 0.94], [9.41, -0.12, 1.06], [10.74, -7.09, 1.03], [9.41, -4.74, 0.96], [8.08, -2.42, 0.98], [1.38, -0.1, 1.16], [2.72, -7.1, 1.17], [12.12, -4.77, 1.16], [10.77, -2.45, 1.11], [5.37, -0.9, 3.18], [6.72, -7.87, 3.2], [5.4, -5.54, 3.2], [4.06, -3.22, 3.25], [8.04, -0.9, 3.2], [9.39, -7.88, 3.18], [8.05, -5.55, 3.14], [6.71, -3.23, 3.16], [10.75, -0.9, 3.27], [12.08, -7.88, 3.25], [10.72, -5.55, 3.22], [9.38, -3.22, 3.2], [2.73, -0.89, 3.31], [4.07, -7.87, 3.3], [2.72, -5.54, 3.29], [1.36, -3.22, 3.28], [6.68, -1.68, 5.4], [8.03, -8.66, 5.42], [6.7, -6.33, 5.43], [5.37, -4.0, 5.47], [9.39, -1.69, 5.39], [10.73, -8.67, 5.38], [9.37, -6.33, 5.38], [8.02, -4.0, 5.38], [1.35, -1.67, 5.47], [2.69, -8.65, 5.43], [12.09, -6.33, 5.4], [10.74, -4.0, 5.39], [4.03, -1.68, 5.51], [5.38, -8.65, 5.51], [4.05, -6.32, 5.48], [2.7, -3.99, 5.48], [8.0, -2.46, 7.58], [6.68, -0.14, 7.56], [8.03, -7.12, 7.58], [6.69, -4.76, 7.67], [10.72, -2.47, 7.56], [9.39, -0.14, 7.53], [10.73, -7.11, 7.52], [9.37, -4.76, 7.51], [2.68, -2.44, 7.74], [1.33, -0.12, 7.65], [2.67, -7.11, 7.58], [12.07, -4.79, 7.56], [5.37, -2.48, 7.74], [4.03, -0.14, 7.8], [5.4, -7.09, 7.75], [4.05, -4.76, 7.73], [9.35, -3.24, 9.71], [8.05, -0.9, 9.7], [9.41, -7.87, 9.71], [8.09, -5.56, 9.72], [11.96, -3.28, 9.8], [10.67, -0.93, 9.79], [12.07, -7.9, 9.76], [10.72, -5.57, 9.73], [3.94, -3.22, 10.09], [2.58, -0.86, 10.05], [3.94, -7.89, 9.81], [2.59, -5.59, 9.77], [5.5, -1.03, 10.01], [6.75, -7.91, 10.07], [5.35, -5.54, 10.09]], "top_of_the_easiest_route_A": [[7.89, -3.77, 18.52], [9.98, -4.24, 18.52], [10.33, -2.04, 18.58], [1.68, -2.5, 18.47], [9.61, -6.38, 18.53], [11.68, -6.76, 18.55], [12.03, -4.56, 18.64], [3.41, -5.01, 18.53], [3.79, -2.94, 18.59], [5.83, -3.29, 18.49], [8.59, 0.44, 18.55], [10.68, 0.02, 18.56], [3.0, -7.14, 18.62], [5.12, -7.55, 18.54], [5.5, -5.48, 18.55], [7.53, -5.84, 18.49], [2.09, -0.39, 18.62], [4.13, -0.77, 18.51], [7.22, -7.97, 18.54], [6.56, 0.89, 18.38], [6.18, -1.16, 18.54], [8.28, -1.7, 18.51], [5.76, -7.29, 20.66], [4.38, -4.93, 20.77], [3.11, -2.59, 20.96], [1.81, -0.27, 21.0], [8.55, -7.26, 20.82], [7.18, -5.03, 20.66], [5.83, -2.7, 20.61], [4.49, -0.32, 20.63], [11.23, -7.2, 20.64], [9.87, -4.83, 20.61], [8.54, -2.48, 20.64], [7.21, -0.22, 20.82], [3.15, -7.24, 21.02], [12.56, -4.92, 21.0], [11.26, -2.58, 20.88], [9.95, -0.22, 20.7], [1.62, -2.49, 12.07], [3.73, -2.96, 12.19], [4.09, -0.84, 12.17], [6.15, -1.25, 12.17], [3.34, -5.02, 12.1], [5.42, -5.49, 12.18], [5.82, -3.38, 12.14], [7.88, -3.83, 12.3], [8.26, -1.79, 12.07], [10.32, -2.13, 12.3], [5.01, -7.62, 12.04], [7.12, -8.01, 12.18], [7.53, -5.91, 12.11], [9.59, -6.35, 12.3], [9.96, -4.26, 12.01], [12.03, -4.65, 12.31], [9.27, -8.5, 12.1], [8.59, 0.4, 12.28], [11.62, -6.75, 11.98], [2.97, -7.2, 12.16], [10.62, -0.04, 12.16], [2.02, -0.4, 12.14], [3.72, -2.96, 14.31], [5.8, -3.37, 14.26], [6.17, -1.24, 14.3], [8.25, -1.69, 14.28], [5.43, -5.5, 14.29], [7.51, -5.91, 14.26], [7.89, -3.8, 14.31], [9.97, -4.22, 14.3], [10.33, -2.12, 14.31], [1.66, -2.52, 14.27], [7.13, -8.0, 14.27], [6.54, 0.86, 14.24], [9.62, -6.34, 14.29], [11.67, -6.76, 14.28], [12.04, -4.64, 14.29], [3.36, -5.06, 14.26], [8.62, 0.43, 14.3], [10.69, 0.01, 14.29], [2.98, -7.17, 14.29], [5.06, -7.6, 14.22], [2.02, -0.4, 14.3], [4.09, -0.82, 14.26], [5.81, -3.33, 16.39], [7.9, -3.78, 16.44], [8.26, -1.69, 16.4], [10.34, -2.09, 16.46], [7.52, -5.88, 16.39], [9.61, -6.32, 16.43], [9.99, -4.22, 16.44], [12.05, -4.63, 16.47], [1.67, -2.51, 16.43], [3.74, -2.92, 16.43], [6.56, 0.87, 16.36], [8.63, 0.44, 16.44], [11.69, -6.74, 16.43], [3.01, -7.17, 16.44], [3.37, -5.05, 16.42], [5.45, -5.46, 16.42], [10.7, 0.03, 16.41], [2.03, -0.38, 16.44], [5.07, -7.58, 16.4], [7.15, -8.0, 16.4], [4.1, -0.8, 16.37], [6.18, -1.23, 16.42], [4.07, -0.08, 0.97], [5.42, -7.06, 0.97], [4.11, -4.72, 1.04], [2.78, -2.38, 1.11], [6.79, -0.05, 0.99], [8.13, -7.04, 0.97], [6.79, -4.74, 0.92], [5.43, -2.41, 0.96], [9.45, -0.07, 1.07], [10.79, -7.04, 1.04], [9.45, -4.69, 0.98], [8.13, -2.37, 0.98], [1.44, -0.05, 1.14], [2.78, -7.05, 1.16], [12.17, -4.73, 1.16], [10.81, -2.4, 1.11], [5.45, -0.83, 3.2], [6.8, -7.81, 3.2], [5.47, -5.48, 3.21], [4.14, -3.15, 3.24], [8.11, -0.83, 3.2], [9.46, -7.82, 3.19], [8.12, -5.49, 3.18], [6.79, -3.16, 3.16], [10.83, -0.82, 3.25], [12.16, -7.81, 3.25], [10.8, -5.49, 3.23], [9.45, -3.15, 3.21], [2.8, -0.81, 3.28], [4.14, -7.8, 3.29], [2.8, -5.48, 3.28], [1.44, -3.14, 3.28], [6.78, -1.58, 5.42], [8.13, -8.57, 5.45], [6.8, -6.25, 5.46], [5.48, -3.91, 5.45], [9.49, -1.58, 5.39], [10.83, -8.58, 5.4], [9.47, -6.25, 5.4], [8.13, -3.9, 5.4], [1.46, -1.57, 5.44], [2.79, -8.55, 5.44], [12.19, -6.25, 5.4], [10.83, -3.92, 5.37], [4.14, -1.58, 5.5], [5.48, -8.56, 5.51], [4.15, -6.23, 5.46], [2.81, -3.9, 5.44], [8.16, -2.31, 7.56], [6.82, -0.01, 7.61], [8.15, -7.02, 7.63], [6.82, -4.69, 7.65], [10.84, -2.38, 7.51], [9.53, 0.01, 7.61], [10.87, -7.01, 7.56], [9.5, -4.67, 7.52], [2.8, -2.31, 7.68], [1.44, 0.02, 7.66], [2.79, -7.0, 7.64], [12.18, -4.68, 7.51], [5.48, -2.35, 7.71], [4.13, -0.02, 7.8], [5.48, -7.01, 7.8], [4.18, -4.66, 7.66], [9.52, -3.16, 9.73], [8.24, -0.77, 9.78], [9.62, -7.74, 9.74], [8.24, -5.45, 9.76], [12.15, -3.15, 9.73], [10.85, -0.9, 9.69], [10.92, -5.48, 9.72], [4.11, -3.05, 10.08], [2.66, -0.66, 10.02], [2.51, -7.72, 10.2], [2.78, -5.31, 9.65], [6.89, -3.12, 9.82], [5.59, -0.82, 10.05], [6.92, -7.78, 10.08], [5.47, -5.44, 10.07]]}, "run_times": ["search for forms and paths on the learned potential PET-MAD, 2 runs (183 to 185 atoms): 1,832 to 12,997 s each on 16 vCPUs (AMD EPYC).", "r²SCAN relaxations of forms, paths and saddles in the DFT code, 39 runs (183 to 185 atoms): 182 to 4,428 s each on 16 vCPUs (AMD EPYC, AMD EPYC 9755, Intel Xeon).", "search for forms and paths on the learned potential PET-MAD, 15 runs (107 to 185 atoms): 2 to 4,068 s each on 8 vCPUs (AMD EPYC, Intel Xeon).", "r²SCAN single point, with a search for lower electronic states, in the DFT code, 21 runs (107 to 184 atoms): 40 to 69 s each on one H200.", "PBEsol stresses of the perfect crystal, for its lattice, in the DFT code (1 atoms): 6 s on 16 vCPUs (AMD EPYC).", "PBEsol single point, with a search for lower electronic states, in the DFT code, 9 runs (107 to 184 atoms): 21 to 38 s each on one H200.", "RPBE stresses of the perfect crystal, for its lattice, in the DFT code (1 atoms): 5 s on 16 vCPUs (AMD EPYC).", "RPBE single point, with a search for lower electronic states, in the DFT code, 9 runs (107 to 184 atoms): 22 to 34 s each on one H200.", "r²SCAN single point, with a search for lower electronic states, in the DFT code, 3 runs (185 atoms): 1,664 to 3,049 s each on 16 vCPUs (AMD EPYC, AMD EPYC 9755).", "r²SCAN single point, with a search for lower electronic states, in the DFT code, 12 runs (108 to 185 atoms): 38 to 57 s each on one H100.", "PBEsol single point, with a search for lower electronic states, in the DFT code (185 atoms): 1,192 s on 16 vCPUs (Intel Xeon).", "PBEsol single point, with a search for lower electronic states, in the DFT code (185 atoms): 32 s on one H100.", "RPBE single point, with a search for lower electronic states, in the DFT code, 2 runs (185 atoms): 32 to 39 s each on one H100.", "r²SCAN relaxations of forms, paths and saddles in the DFT code, 6 runs (107 to 109 atoms): 380 to 1,306 s each on 8 vCPUs (AMD EPYC, Intel Xeon)."]}